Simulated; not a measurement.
{"formula": "CsOsF8", "space_group": "P4/nmm", "property": "magnetic ordering temperature, exchange couplings and magnons", "method": {"name": "r²SCAN fit to collinear orders' energies, with a classical Monte Carlo", "program": "The DFT code and UppASD 6.0.2", "known_error": "On insulators in our tests, it came within a quarter of the measured ordering temperature for 8 of 17, and was mostly too high."}, "notes": ["The couplings are from the energies of collinear orders, with the relaxed crystal held. 14 runs were made, in cells of up to 40 atoms. The k-meshes have 16 to 45 points.", "The magnons are from linear spin-wave theory without anisotropy.", "The Curie–Weiss temperature is much rougher than an ordering temperature, and can have the wrong sign where couplings compete.", "A coupling's neighbours are the number of such pairs that an atom of its first site has, on average.", "With the same couplings, quantum spins S would have mean-field and Curie–Weiss temperatures (S + 1)/S times as large as these classical ones.", "The values leave out spin–orbit coupling.", "The remaining notes are on the crystal's structure and ground state.", "The magnetic orders were compared without spin–orbit coupling, which is strong on Os, and can change which is lowest.", "r²SCAN can choose the wrong magnetic order, or give one to a crystal that really has none."], "caution": "The crystal's structure or ground state is in some doubt; see the notes after the results.", "values": {"neel_temperature_K": 1.9, "mean_field_temperature_K": 6.8, "curie_weiss_temperature_K": -6.3, "model_keeps_the_order": true, "magnon_bandwidth_meV": 3.7, "fastest_magnon_speed_km_per_s": 2.6, "slowest_magnon_speed_km_per_s": 0.41, "mean_spins_with_what_they_induce_μB": {"Os": 1.0}, "chief_couplings": [{"pair": "Os–Os", "distance_Å": 5.09, "neighbours": 2, "spins": "opposed", "J_meV": -0.84}, {"pair": "Os–Os", "distance_Å": 5.68, "neighbours": 4, "spins": "parallel", "J_meV": 0.02}, {"pair": "Os–Os", "distance_Å": 6.8, "neighbours": 4, "spins": "opposed", "J_meV": 0.0}, {"pair": "Os–Os", "distance_Å": 9.37, "neighbours": 8, "spins": "opposed", "J_meV": 0.0}]}, "structure": {"origin_choice": 2, "cell": {"a": 7.862, "c": 5.094}, "sites": [["Cs", "2a", 0.75, 0.25, 0], ["Os", "2c", 0.25, 0.25, 0.3839], ["F", "8i", 0.25, 0.0449, 0.5799], ["F", "8j", 0.1054, 0.1054, 0.1823]], "relaxed_in": "r²SCAN", "starting_structure": "a guess, made by putting other elements into another crystal's structure, and relaxing or resizing it with learned potentials"}, "ground_state": {"method": "r²SCAN", "program": "dft", "energy_above_hull_meV_per_atom": 0, "magnetic_order": "antiferromagnetic"}, "notes_on_the_results": {"notes": ["They are fitted to E = −Σ J e·e over pairs of unit vectors, so a positive J favours parallel spins. There are 5 couplings, out to 9.4 Å, which take in those of longer bonds. Of the couplings, 1 is too small to tell from none, and taken as none. The fit has no separate term for one bond within that reach, at 8.38 Å, so its coupling is either missing or taken in by others. The fit misses the energies by 0.00 meV per spin, where those energies span 1.8 meV per spin.", "All of one atom's couplings add up to: Os +1.76 meV. In such a sum each counts as positive where it favours this order. In the model, parallel spins lie 1.7 meV per spin above this order, with the structure held.", "In the model this order is stable against every small turn, so no spiral, canting or other order lies lower.", "The remaining notes are on the crystal's structure and ground state.", "Without a U, the gap in r²SCAN of a compound with moments on an open d shell can be several times too narrow."]}, "run_times": {"this_property": ["r²SCAN single point, 11 runs (40 atoms, spin-polarised): from 8 s to 43 s (both of those: 3×3×3 k-mesh) on 16 vCPUs, summing to 2.9 min.", "r²SCAN single point, 3 runs (spin-polarised): from 17 s (20 atoms, 45 k-points) to 41 s (40 atoms, 16 k-points) on 4 vCPUs (Intel Xeon), summing to 90 s.", "UppASD, classical Heisenberg Monte Carlo temperature scan with the model's ground state and spin waves (4 spins and 36 couplings per cell, supercells of some thousands of spins): 23 s on 16 vCPUs (AMD EPYC).", "Together these used 59 vCPU-minutes."]}}